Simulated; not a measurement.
{"formula": "Ca5SiO4(AsO4)2", "space_group": "P2_12_12_1", "property": "band gap", "method": {"name": "HSE06, without phonons or spin–orbit coupling, but for the values that name the coupling", "program": "dft", "known_error": "In our tests on crystals other than halides to which it gave 4 to 6 eV, HSE06 missed 14 measured band gaps by 0.4 eV on average, nearly always too narrow, and 28 edges of absorption by as much, either way."}, "notes": ["Coordinates of k are in the reciprocal axes of the conventional cell."], "structure": {"cell": {"a": 6.807, "b": 10.293, "c": 15.708}, "sites": [["Ca", "4a", 0.0765, 0.1568, 0.3573], ["Ca", "4a", 0.0949, 0.172, 0.6485], ["Ca", "4a", 0.1129, 0.5683, 0.3373], ["Ca", "4a", 0.1225, 0.5646, 0.6557], ["Ca", "4a", 0.2044, 0.191, 0.9955], ["Si", "4a", 0.1006, 0.8647, 0.3229], ["As", "4a", 0.1049, 0.8739, 0.6788], ["As", "4a", 0.2232, 0.5788, 0.9957], ["O", "4a", 0.0235, 0.0916, 0.506], ["O", "4a", 0.0205, 0.7723, 0.4007], ["O", "4a", 0.0346, 0.7763, 0.5979], ["O", "4a", 0.0622, 0.4729, 0.2054], ["O", "4a", 0.069, 0.4831, 0.7941], ["O", "4a", 0.1567, 0.765, 0.2451], ["O", "4a", 0.1595, 0.7738, 0.7604], ["O", "4a", 0.1841, 0.5745, 0.4971], ["O", "4a", 0.1883, 0.3525, 0.4067], ["O", "4a", 0.2057, 0.3571, 0.5901], ["O", "4a", 0.2138, 0.0513, 0.8612], ["O", "4a", 0.2132, 0.0327, 0.1393]], "relaxed_in": "r²SCAN", "starting_structure": "a guess, made by putting other elements into another crystal's structure, and relaxing or resizing it with learned potentials"}, "values": {"band_gap_eV": 5.61, "gap_type": "indirect, but nearly direct", "valence_top_at": "zone-boundary point k = (0, 0.5, 0)", "conduction_bottom_at": "Γ", "least_direct_gap_eV": 5.64, "least_direct_gap_at": "Γ", "band_gap_with_spin_orbit_eV": 5.6}, "ground_state": {"method": "r²SCAN", "program": "dft", "energy_above_hull_meV_per_atom": 0, "band_gap_eV": 4.48, "magnetic_order": "none"}, "notes_on_the_results": {"notes": ["The gap with spin–orbit coupling is HSE06's, less the 0.01 eV that the coupling takes from the gap in r²SCAN on this structure."]}, "run_times": {"this_property": ["HSE06 single point with band energies (80 atoms, 6 k-points, bands at 6 k-points): 2.1 min on 32 vCPUs (Intel Xeon).", "r²SCAN+SOC single point with band energies (80 atoms, 12 k-points, with a search for the band edges over many further k-points): 26 min on 16 vCPUs (Intel Xeon).", "Together these used 8.2 vCPU-hours.", "Of these, the runs added for a study of the band edges with spin–orbit coupling (methods run: r²SCAN+SOC) used 7.1 vCPU-hours.", "A calculation may also rest on runs that weren't added for it."]}}